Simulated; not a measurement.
{"formula": "Y2GeO4(CO3)", "space_group": "P-1", "property": "dielectric response", "method": {"name": "r²SCAN perturbation theory, at 0 K", "program": "dft", "known_error": "In our tests against measurements, in r²SCAN, electronic permittivities of main-group and closed-shell compounds were typically 4% too high (65 crystals), and static ones under 20 were 4% off (85, mostly measured at room temperature)."}, "notes": ["The indices and the reflectance, at normal incidence, hold well below the gap and above the vibrations, and the polarisability is by Clausius and Mossotti's relation. A single permittivity is a mean over directions, and the single index and the reflectance follow from the mean electronic permittivity. The principal indices are listed lowest first, and the birefringence is their spread.", "Tensors have x along a and y in the plane of a and b, and a Born tensor is that of the atom at its site's listed position, with a row for each direction of the field. An element's sites are numbered in the structure's order.", "The listed frequencies are harmonic, at Γ and transverse, with each degenerate set given once. Stability away from Γ wasn't calculated.", "The remaining notes are on the crystal's structure and ground state.", "The gap in r²SCAN is typically 20 to 30% too narrow, by our tests."], "structure": {"cell": {"a": 6.566, "b": 6.703, "c": 6.729, "alpha": 96.78, "beta": 116, "gamma": 92.9}, "sites": [["Y", "2i", 0.2474, 0.3273, 0.3186], ["Y", "2i", 0.2508, 0.0862, 0.8001], ["Ge", "2i", 0.2368, 0.8376, 0.2547], ["C", "2i", 0.3041, 0.5878, 0.7693], ["O", "2i", 0.039, 0.2477, 0.9514], ["O", "2i", 0.1578, 0.712, 0.7543], ["O", "2i", 0.163, 0.0242, 0.4166], ["O", "2i", 0.234, 0.402, 0.669], ["O", "2i", 0.3744, 0.6569, 0.4118], ["O", "2i", 0.3974, 0.9769, 0.1586], ["O", "2i", 0.4821, 0.354, 0.1228]], "relaxed_in": "r²SCAN", "starting_structure": "a guess, made by putting other elements into another crystal's structure, and relaxing or resizing it with learned potentials"}, "values": {"static_permittivity": 11.6, "electronic_permittivity": 3.42, "ionic_permittivity": 8.15, "refractive_index": 1.85, "principal_refractive_indices": [1.798, 1.869, 1.88], "birefringence": 0.082, "reflectance_below_the_gap": 0.089, "electronic_polarisability_Å3_per_formula_unit": 14.0, "static_permittivity_tensor": [[11.8, -1.2, 0.1], [-1.2, 12.8, 0.6], [0.1, 0.6, 10.1]], "electronic_permittivity_tensor": [[3.48, -0.02, 0.1], [-0.02, 3.47, 0.08], [0.1, 0.08, 3.31]], "born_charges_e": [{"site": "Y1", "mean": 3.9, "tensor": [[3.79, 0.27, 0.16], [0.14, 3.87, 0.39], [0.19, 0.19, 4.05]]}, {"site": "Y2", "mean": 3.89, "tensor": [[4.06, -0.13, -0.12], [0.03, 3.75, -0.16], [-0.11, 0.04, 3.88]]}, {"site": "Ge", "mean": 3.3, "tensor": [[3.44, 0, 0.09], [-0.19, 3.3, -0.21], [0.12, -0.16, 3.15]]}, {"site": "C", "mean": 2.52, "tensor": [[2.98, -0.69, 0.93], [-0.38, 3.17, 1.06], [0.87, 0.88, 1.41]]}, {"site": "O1", "mean": -2.09, "tensor": [[-2.22, 0.17, -0.32], [0.08, -1.41, -0.33], [-0.4, -0.26, -2.63]]}, {"site": "O2", "mean": -1.71, "tensor": [[-2.25, 0.85, -0.21], [0.71, -2.02, -0.1], [-0.18, -0.16, -0.85]]}, {"site": "O3", "mean": -2.14, "tensor": [[-2.03, -0.02, 0.18], [0.02, -2.11, -0.21], [0.28, -0.3, -2.27]]}, {"site": "O4", "mean": -1.85, "tensor": [[-1.1, -0.03, 0.05], [-0.04, -2.83, -0.69], [0.13, -0.56, -1.62]]}, {"site": "O5", "mean": -2.05, "tensor": [[-1.65, 0.14, -0.5], [0.14, -2.68, 0.32], [-0.51, 0.34, -1.82]]}, {"site": "O6", "mean": -2.07, "tensor": [[-2.64, -0.2, 0.3], [-0.07, -1.74, 0.35], [0.23, 0.35, -1.82]]}, {"site": "O7", "mean": -1.72, "tensor": [[-2.37, -0.37, -0.57], [-0.42, -1.29, -0.42], [-0.6, -0.36, -1.49]]}], "infrared_active_frequencies_cm-1": [86, 139, 153, 171, 190, 198, 211, 222, 238, 246, 265, 284, 301, 315, 337, 356, 385, 411, 459, 484, 682, 683, 721, 755, 779, 815, 847, 1094, 1427, 1454], "permittivity_that_each_adds": [0.89, 0.07, 0.32, 0.52, 0.59, 0.32, 1.07, 1.09, 0.47, 0.05, 0.66, 0.01, 0.11, 0.13, 0.07, 0.29, 0.31, 0.21, 0.18, 0.11, 0.13, 0.01, 0.02, 0.13, 0.15, 0.03, 0.01, 0.0, 0.11, 0.1], "other_optical_frequencies_cm-1": [79, 114, 124, 147, 151, 161, 179, 190, 193, 212, 230, 247, 258, 273, 297, 302, 327, 330, 357, 387, 429, 463, 475, 685, 701, 713, 777, 797, 827, 855, 1097, 1377, 1466], "highest_polar_longitudinal_frequency_cm-1": 1520}, "ground_state": {"method": "r²SCAN", "program": "dft", "energy_above_hull_meV_per_atom": 0, "magnetic_order": "none"}, "notes_on_the_results": {"notes": ["Of the 8.15 that the ions add to the mean permittivity, 1.09 comes from the vibration at 222 cm⁻¹ (kinetic energy 49% O and 39% Y), 1.07 from that at 211 cm⁻¹ (73% O and 19% Y) and 0.89 from that at 86 cm⁻¹ (61% Y and 31% O). The polar vibrations' mean frequency, weighted by what each adds and taken over inverse squares, is 178 cm⁻¹.", "The lowest optical vibration's kinetic energy is 63% Y, 20% O and 15% Ge, and the highest one's 74% C and 26% O.", "The structure's symmetry forbids piezoelectricity."]}, "run_times": {"this_property": ["r²SCAN DFPT Γ-point phonons, permittivity and Born charges with their ground state (22 atoms, 48 k-points, further k-points of its own for the field's response): 49 s on 16 vCPUs (AMD EPYC)."]}}